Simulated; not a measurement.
{"material": "P2₁2₁2₁ BaGeO₃(001) on P-4m2 InGaAs₂(001) [zincblende (100)]", "family": "junctions of semiconductors and insulators", "design": {"substrate": "InGaAs2", "film": "BaGeO3", "fit": 1}, "method": "One abrupt interface between two stoichiometric slabs in vacuum, at 0 K, with the film strained to the substrate. Indices are on the axes of each space group's standard setting. Each crystal was relaxed beforehand in r²SCAN+rVV10 in VASP. The learned potential PET-MAD ranked its faces and endings, and with D3 chose the arrangement, and but for magnetic metals and some other magnets set the film's thinning and inner displacements and each slab's far face, which DFT holds as they are. r²SCAN+rVV10 in our DFT code (PAW, 480 eV, dipole correction) relaxed up to 6 Å on each side of the interface, and the same atoms of each slab alone, for up to three pairs of endings. The values are those of the pair with the highest work of separation less the cost of its two cuts, which is the potential's less what the bare slabs gain in DFT. Band edges are those of the unstrained bulk crystals in HSE06, plus any spin–orbit shift from r²SCAN in VASP, lined up by the atoms' potentials in each slab's middle, and followed to the interface along any field there.", "check_against_measurements": {"summary": "The valence offsets were compared with published measurements on 103 pairs, whatever face was measured, and the conduction offsets on 40, many of them derived from measured gaps. They were 0.91 and 0.93 eV off (root mean square). Half of the valence offsets were within 0.38 eV, but 19 missed by over 1 eV, and the worst by 3.9 eV. Sorted afterwards, those with a face that is said to be made neutral by a partly filled plane, or with a warning of a field, did no better than predicting no change, and those with a gap of over 6 eV were about 1.2 eV off. The work and the dipole are unchecked. About a fifth of the library was added after this comparison: most of its magnets, ordered alloys and semimetals, every crystal of over 24 atoms, and those with Pr, Nd or a noble gas.", "properties": {"valence offset": {"bar": "missed, with a mean error in a change of 0.92 eV, against a bar of 0.35 and 1.76 for predicting no change", "least_change_taken_as_resolved": "0.95 eV"}, "conduction offset": {"bar": "missed, with a mean error in a change of 0.70 eV, against a bar of 0.35 and 1.42 for predicting no change", "least_change_taken_as_resolved": "0.95 eV"}}}, "warnings": ["Under this face, InGaAs₂'s ordered cell has planes with unlike shares of In and Ga, where a random alloy's are alike. So its bare levels and the values belong to this ordering and ending, and needn't be the alloy's.", "InGaAs₂ is a small ordered cell, which stands for a crystal whose mixed atoms are usually disordered. Its gap and band edges may differ from a random one's by a few tenths of an eV.", "Nothing tests how far the two crystals would react in time, or whether this interface could be grown. Other faces, endings or oxygen contents can give very different values."], "caution": "Some of these results are doubtful; see the notes after them.", "substrate": {"formula": "InGaAs2", "space_group": "P-4m2", "lattice_lengths_A": [4.129, 4.129, 5.929], "face": "(001)", "cells_in_the_ending": 2, "outer_planes_before_relaxing": "Ga, As₂ at 1.4 Å, In₂ at 3.0 Å", "on_the_relaxed_bare_face": "each element's outermost atom lies at a depth of 0.0 Å for Ga, 0.0 Å for As and 1.7 Å for In", "hse06_gap_eV": 0.56, "r2scan_rvv10_gap_without_spin_orbit_coupling_eV": 0.33, "spin_orbit_coupling_included": true, "bare_ionisation_energy_eV": 4.89, "bare_electron_affinity_eV": 4.33}, "film": {"formula": "BaGeO3", "space_group": "P2_12_12_1", "lattice_lengths_A": [4.594, 5.7, 12.793], "face": "(001)", "cells_in_the_ending": 1, "outer_planes_before_relaxing": "O, Ba at 0.5 Å, GeO at 1.2 Å, O at 1.6 Å", "on_the_relaxed_bare_face": "each element's outermost atom lies at a depth of 0.0 Å for O, 0.4 Å for Ba and 1.1 Å for Ge", "note": "The lattice lengths are the unstrained crystal's, and the bare levels the strained film's.", "hse06_gap_eV": 5.51, "r2scan_rvv10_gap_without_spin_orbit_coupling_eV": 4.32, "spin_orbit_coupling_included": true, "bare_ionisation_energy_eV": 6.66, "bare_electron_affinity_eV": 1.16}, "fit": "4 cells of BaGeO₃(001) on 6 of InGaAs₂(001), with [010] along [110], in 102.3 Å² and 216 atoms; the film is strained by +2.4% and −4.7% in the plane and +1.1% along its normal", "values": {"valence_offset_eV": -3.76, "conduction_offset_eV": 1.19, "work_of_separation_J_per_m2": 0.76, "shortest_distance_across_A": 1.93, "interface_dipole_eV": -1.99, "alignment": "straddling (type I), with the lower conduction edge in InGaAs₂ and the higher valence edge in InGaAs₂"}, "standard_errors": {}, "definitions": {"valence_offset_eV": "The film's valence edge less the substrate's.", "conduction_offset_eV": "The film's conduction edge less the substrate's.", "work_of_separation_J_per_m2": "The energy to part the interface into two relaxed slabs, with the film still strained.", "shortest_distance_across_A": "The shortest distance between an atom of the substrate and one of the film.", "interface_dipole_eV": "How far joining raises the film's levels against the substrate's, from where a common vacuum level puts them."}, "search": ["the learned potential PET-MAD, with D3's dispersion, relaxed 32 placings of 2 pairs of endings, and has a work of separation of 0.81 J/m² for this one", "InGaAs₂(001) is made neutral by a partly filled outer plane, and ends, before relaxing and in 2 cells of its face, in Ga, As₂ at 1.4 Å, In₂ at 3.0 Å", "BaGeO₃ ends, before relaxing and in one cell of its face, in O, Ba at 0.5 Å, GeO at 1.2 Å, O at 1.6 Å", "InGaAs₂'s indices are on its ordered cell's axes, and its (001) is the (100) face of its parent zincblende", "BaGeO₃ is chiral, and the search may have laid it in either hand"], "other_endings": ["in the same DFT with InGaAs₂ ending in In, As₂ at 1.6 Å, Ga₂ at 3.0 Å, which ranks 0.07 J/m² behind: valence offset −3.82 eV, conduction offset +1.13 eV, dipole −1.68 eV and work of separation 0.74 J/m², with a bare ionisation energy of 4.53 eV for InGaAs₂ and O–In nearest across (its joined cell's furthest atom, of In, moved 0.91 Å)"], "bonding": "shortest distance across 1.93 Å (O–Ga, the film's atom first); contacts within 1.17 times their covalent radii and 0.7 Å of both atoms' shortest: O–Ga 2.9 per nm² at 1.93–1.98 Å, Ba–As 5.9 per nm² at 3.24–3.82 Å", "structure": {"cell_A": [[4.129, 4.129, 0.0], [-12.386, 12.386, 0.0], [0.0, 0.0, 56.0]], "symbols": "Ga As As In In As As Ga Ga As As In In As As Ga Ga As As In In As As Ga Ga As As In In As As Ga Ga As As In In As As Ga Ga As As In In As As Ga Ga As As In In As As Ga Ga As As In In As As Ga Ga As As In In As As Ga Ga As As In In As As Ga Ga As As In In As As Ga Ga As As In In As As Ga O Ba O Ge O O Ge O Ba O O Ba O Ge O O Ge O Ba O O Ba O Ge O O Ge O Ba O O Ba O Ge O O Ge O Ba O O Ba O Ge O O Ge O Ba O O Ba O Ge O O Ge O Ba O O Ba O Ge O O Ge O Ba O O Ba O Ge O O Ge O Ba O O Ba O Ge O O Ge O Ba O O Ba O Ge O O Ge O Ba O O Ba O Ge O O Ge O Ba O O Ba O Ge O O Ge O Ba O", "substrate_atoms": 96, "positions_from_the_learned_potential_A": [[-2.06, 6.19, 7.47], [2.06, 4.36, 7.5], [-2.07, 3.89, 7.5], [-8.26, 16.51, 9.19], [-0.0, 4.12, 9.19], [0.0, 6.19, 10.81], [-0.0, 2.06, 10.81], [-2.06, 6.19, 12.16], [-2.06, 2.06, 12.16], [2.06, 4.13, 13.52], [-2.06, 4.13, 13.52], [0.0, 0.0, 15.13], [-0.0, 4.13, 15.13], [0.0, 6.19, 16.73], [-0.0, 2.06, 16.73], [-2.06, 6.19, 18.09], [-2.06, 2.06, 18.09], [2.06, 4.13, 19.45], [-2.06, 4.13, 19.45], [0.0, 0.0, 21.05], [-0.0, 4.13, 21.05], [0.0, 6.19, 22.66], [-0.0, 2.06, 22.66], [-2.06, 6.19, 24.02], [-2.06, 2.06, 24.02], [2.07, 4.14, 25.34], [-2.09, 4.14, 25.44], [0.04, 0.08, 26.91], [0.04, 4.09, 26.97], [0.04, 6.08, 28.68], [0.44, 2.06, 28.63], [2.35, 5.81, 29.32], [-6.19, 10.32, 7.47], [-2.07, 8.48, 7.5], [-6.19, 8.02, 7.5], [-0.0, 8.25, 9.19], [-4.13, 8.25, 9.19], [-4.12, 10.32, 10.81], [-4.13, 6.19, 10.81], [-6.19, 10.32, 12.16], [-6.19, 6.19, 12.16], [-2.06, 8.26, 13.52], [-6.19, 8.26, 13.52], [-0.0, 8.26, 15.13], [-4.13, 8.26, 15.13], [-4.13, 10.32, 16.73], [-4.13, 6.19, 16.73], [-6.19, 10.32, 18.09], [-6.19, 6.19, 18.09], [-2.06, 8.26, 19.45], [-6.19, 8.26, 19.45], [-0.0, 8.26, 21.05], [-4.13, 8.26, 21.05], [-4.13, 10.32, 22.66], [-4.13, 6.19, 22.66], [-6.19, 10.32, 24.02], [-6.19, 6.19, 24.02], [-2.02, 8.24, 25.43], [-6.22, 8.25, 25.34], [-4.12, 4.15, 27.18], [-4.16, 8.2, 26.94], [-4.62, 10.3, 28.43], [-4.24, 6.3, 28.81], [-2.46, 10.67, 29.25], [-10.32, 14.45, 7.47], [-6.2, 12.61, 7.5], [-10.32, 12.15, 7.5], [-4.13, 12.38, 9.19], [-8.26, 12.38, 9.19], [-8.25, 14.45, 10.81], [-8.26, 10.31, 10.81], [-10.32, 14.45, 12.16], [-6.19, 14.45, 12.16], [-6.19, 12.39, 13.52], [-10.32, 12.39, 13.52], [-4.13, 12.39, 15.13], [-8.26, 12.39, 15.13], [-8.26, 14.45, 16.73], [-8.26, 10.32, 16.73], [-10.32, 14.45, 18.09], [-6.19, 14.45, 18.09], [-6.19, 12.39, 19.45], [-10.32, 12.39, 19.45], [-4.13, 12.39, 21.05], [-8.26, 12.39, 21.05], [-8.26, 14.45, 22.66], [-8.26, 10.32, 22.66], [-10.32, 14.45, 24.02], [-6.19, 14.45, 24.02], [-6.2, 12.39, 25.34], [-10.29, 12.38, 25.33], [-8.28, 8.31, 26.95], [-8.25, 12.33, 26.94], [-8.52, 14.48, 28.41], [-8.11, 10.33, 28.67], [-6.3, 14.42, 29.18], [-4.84, 6.51, 48.53], [-5.28, 9.08, 48.12], [-2.79, 8.55, 47.59], [-1.41, 9.57, 47.4], [-7.32, 7.32, 47.04], [-5.49, 6.04, 45.68], [-6.62, 7.42, 45.39], [-5.59, 8.81, 45.3], [-3.08, 8.18, 44.56], [-3.46, 11.01, 44.07], [-4.01, 7.43, 42.2], [-6.83, 7.82, 41.72], [-2.06, 9.45, 41.05], [-3.44, 8.42, 40.9], [-4.79, 9.57, 40.56], [-3.53, 7.72, 39.24], [-5.48, 9.46, 38.9], [-6.49, 8.07, 38.76], [-1.78, 9.75, 38.08], [-4.52, 10.07, 37.6], [-5.05, 6.42, 35.74], [-5.26, 9.11, 35.27], [-2.82, 8.48, 34.54], [-1.42, 9.49, 34.49], [-3.2, 11.42, 33.99], [-5.35, 6.06, 32.83], [-6.42, 7.45, 32.46], [-5.47, 8.87, 32.4], [-3.04, 8.02, 31.57], [-3.12, 11.02, 31.02], [-7.93, 9.6, 48.53], [-8.38, 12.18, 48.12], [-5.88, 11.64, 47.59], [-4.51, 12.66, 47.4], [-10.41, 10.42, 47.04], [-8.59, 9.14, 45.68], [-9.72, 10.52, 45.39], [-8.69, 11.91, 45.3], [-6.17, 11.28, 44.56], [-6.56, 14.1, 44.07], [-7.11, 10.52, 42.2], [-9.93, 10.92, 41.72], [-5.16, 12.55, 41.05], [-6.53, 11.51, 40.9], [-7.88, 12.67, 40.56], [-6.63, 10.82, 39.24], [-8.58, 12.56, 38.9], [-9.58, 11.16, 38.76], [-4.87, 12.85, 38.08], [-7.61, 13.16, 37.6], [-8.13, 9.44, 35.61], [-8.37, 12.17, 35.23], [-5.95, 11.6, 34.4], [-4.54, 12.59, 34.31], [-10.38, 10.48, 33.91], [-8.53, 9.13, 32.62], [-9.62, 10.53, 32.3], [-8.63, 11.92, 32.14], [-6.11, 11.19, 31.44], [-6.54, 14.06, 31.04], [-11.03, 12.7, 48.53], [0.91, 2.89, 48.12], [-8.98, 14.74, 47.59], [-7.6, 15.76, 47.4], [-1.12, 1.13, 47.04], [-11.69, 12.24, 45.68], [-0.43, 1.23, 45.39], [0.6, 2.62, 45.3], [-9.27, 14.37, 44.56], [2.73, 4.81, 44.07], [-10.21, 13.62, 42.2], [-0.64, 1.63, 41.72], [-8.26, 15.65, 41.05], [-9.63, 14.61, 40.9], [1.41, 3.38, 40.56], [-9.73, 13.92, 39.24], [0.71, 3.27, 38.9], [-0.3, 1.87, 38.76], [-7.97, 15.95, 38.08], [1.68, 3.87, 37.6], [-11.23, 12.52, 35.57], [0.94, 2.87, 35.26], [-9.01, 14.61, 34.38], [-7.67, 15.69, 34.25], [2.93, 5.14, 34.01], [-11.8, 12.23, 32.55], [-0.51, 1.27, 32.37], [0.55, 2.62, 32.37], [-9.43, 14.32, 31.54], [2.52, 4.96, 31.05], [-1.74, 3.41, 48.53], [-2.18, 5.99, 48.12], [0.31, 5.45, 47.59], [1.69, 6.47, 47.4], [-4.22, 4.22, 47.04], [-2.4, 2.95, 45.68], [-3.53, 4.33, 45.39], [-2.5, 5.72, 45.3], [0.02, 5.08, 44.56], [-0.36, 7.91, 44.07], [-0.92, 4.33, 42.2], [-3.74, 4.72, 41.72], [1.03, 6.36, 41.05], [-0.34, 5.32, 40.9], [-1.69, 6.48, 40.56], [-0.44, 4.63, 39.24], [-2.38, 6.36, 38.9], [-3.39, 4.97, 38.76], [1.32, 6.66, 38.08], [-1.42, 6.97, 37.6], [-1.79, 3.18, 35.73], [-2.19, 5.98, 35.31], [0.25, 5.4, 34.59], [1.67, 6.37, 34.45], [-4.16, 4.23, 34.28], [-2.34, 2.99, 32.82], [-3.58, 4.31, 32.55], [-2.56, 5.69, 32.43], [-0.17, 5.06, 31.79], [-0.54, 7.73, 31.46]], "relaxed_positions_A": [[-2.06, 6.19, 7.47], [2.06, 4.36, 7.5], [-2.07, 3.89, 7.5], [-8.26, 16.51, 9.19], [-0.0, 4.12, 9.19], [0.0, 6.19, 10.81], [-0.0, 2.06, 10.81], [-2.06, 6.19, 12.16], [-2.06, 2.06, 12.16], [2.06, 4.13, 13.52], [-2.06, 4.13, 13.52], [0.0, 0.0, 15.13], [0.0, 4.13, 15.13], [0.0, 6.19, 16.73], [0.0, 2.06, 16.73], [-2.06, 6.19, 18.09], [-2.06, 2.06, 18.09], [2.06, 4.13, 19.45], [-2.06, 4.13, 19.45], [0.0, 0.0, 21.05], [0.0, 4.13, 21.05], [0.0, 6.19, 22.66], [0.0, 2.06, 22.66], [-2.06, 6.19, 24.02], [-2.06, 2.06, 24.02], [2.08, 4.14, 25.35], [-2.08, 4.14, 25.44], [0.04, 0.09, 26.91], [0.05, 4.1, 26.98], [0.03, 6.12, 28.68], [0.42, 2.07, 28.67], [2.33, 5.84, 29.32], [-6.19, 10.32, 7.47], [-2.07, 8.48, 7.5], [-6.19, 8.02, 7.5], [-0.0, 8.25, 9.19], [-4.13, 8.25, 9.19], [-4.12, 10.32, 10.81], [-4.13, 6.19, 10.81], [-6.19, 10.32, 12.16], [-6.19, 6.19, 12.16], [-2.06, 8.26, 13.52], [-6.19, 8.26, 13.52], [0.0, 8.26, 15.13], [-4.13, 8.26, 15.13], [-4.13, 10.32, 16.73], [-4.13, 6.19, 16.73], [-6.19, 10.32, 18.09], [-6.19, 6.19, 18.09], [-2.06, 8.26, 19.45], [-6.19, 8.26, 19.45], [0.0, 8.26, 21.05], [-4.13, 8.26, 21.05], [-4.13, 10.32, 22.66], [-4.13, 6.19, 22.66], [-6.19, 10.32, 24.02], [-6.19, 6.19, 24.02], [-2.02, 8.24, 25.43], [-6.21, 8.25, 25.36], [-4.12, 4.15, 27.13], [-4.15, 8.18, 26.94], [-4.6, 10.28, 28.44], [-4.23, 6.27, 28.83], [-2.44, 10.67, 29.23], [-10.32, 14.45, 7.47], [-6.2, 12.61, 7.5], [-10.32, 12.15, 7.5], [-4.13, 12.38, 9.19], [-8.26, 12.38, 9.19], [-8.25, 14.45, 10.81], [-8.26, 10.31, 10.81], [-10.32, 14.45, 12.16], [-6.19, 14.45, 12.16], [-6.19, 12.39, 13.52], [-10.32, 12.39, 13.52], [-4.13, 12.39, 15.13], [-8.26, 12.39, 15.13], [-8.26, 14.45, 16.73], [-8.26, 10.32, 16.73], [-10.32, 14.45, 18.09], [-6.19, 14.45, 18.09], [-6.19, 12.39, 19.45], [-10.32, 12.39, 19.45], [-4.13, 12.39, 21.05], [-8.26, 12.39, 21.05], [-8.26, 14.45, 22.66], [-8.26, 10.32, 22.66], [-10.32, 14.45, 24.02], [-6.19, 14.45, 24.02], [-6.2, 12.4, 25.35], [-10.29, 12.38, 25.34], [-8.28, 8.3, 26.95], [-8.25, 12.33, 26.95], [-8.5, 14.49, 28.43], [-8.11, 10.32, 28.7], [-6.29, 14.44, 29.18], [-4.85, 6.52, 48.51], [-5.3, 9.1, 48.09], [-2.8, 8.56, 47.56], [-1.43, 9.58, 47.37], [-7.34, 7.34, 47.01], [-5.51, 6.06, 45.65], [-6.64, 7.44, 45.36], [-5.61, 8.83, 45.27], [-3.09, 8.2, 44.54], [-3.48, 11.02, 44.04], [-4.03, 7.44, 42.17], [-6.85, 7.84, 41.69], [-2.08, 9.47, 41.02], [-3.45, 8.43, 40.88], [-4.8, 9.59, 40.54], [-3.55, 7.74, 39.21], [-5.5, 9.48, 38.87], [-6.51, 8.08, 38.73], [-1.8, 9.77, 38.05], [-4.54, 10.08, 37.57], [-5.03, 6.42, 35.76], [-5.26, 9.1, 35.23], [-2.82, 8.49, 34.61], [-1.42, 9.49, 34.5], [-3.19, 11.43, 34.0], [-5.37, 6.05, 32.85], [-6.43, 7.45, 32.45], [-5.45, 8.86, 32.42], [-3.03, 8.04, 31.53], [-3.12, 11.03, 31.03], [-7.95, 9.62, 48.51], [-8.4, 12.2, 48.09], [-5.9, 11.66, 47.56], [-4.53, 12.68, 47.37], [-10.43, 10.43, 47.01], [-8.61, 9.16, 45.65], [-9.74, 10.53, 45.36], [-8.71, 11.93, 45.27], [-6.19, 11.29, 44.54], [-6.58, 14.12, 44.04], [-7.13, 10.54, 42.17], [-9.95, 10.93, 41.69], [-5.18, 12.57, 41.02], [-6.55, 11.53, 40.88], [-7.9, 12.69, 40.54], [-6.65, 10.84, 39.21], [-8.59, 12.57, 38.87], [-9.6, 11.18, 38.73], [-4.89, 12.87, 38.05], [-7.63, 13.18, 37.57], [-8.12, 9.44, 35.63], [-8.38, 12.16, 35.18], [-5.94, 11.59, 34.43], [-4.54, 12.58, 34.32], [-10.39, 10.46, 33.92], [-8.53, 9.14, 32.65], [-9.62, 10.52, 32.31], [-8.63, 11.92, 32.19], [-6.1, 11.18, 31.43], [-6.54, 14.05, 31.06], [-11.05, 12.72, 48.51], [0.89, 2.91, 48.09], [-9.0, 14.76, 47.56], [-7.62, 15.78, 47.37], [-1.14, 1.14, 47.01], [-11.7, 12.25, 45.65], [-0.45, 1.25, 45.36], [0.58, 2.64, 45.27], [-9.29, 14.39, 44.54], [2.71, 4.83, 44.04], [-10.22, 13.64, 42.17], [-0.66, 1.64, 41.69], [-8.28, 15.66, 41.02], [-9.65, 14.63, 40.88], [1.39, 3.4, 40.54], [-9.75, 13.93, 39.21], [0.69, 3.28, 38.87], [-0.31, 1.89, 38.73], [-7.99, 15.96, 38.05], [1.66, 3.89, 37.57], [-11.23, 12.51, 35.58], [0.93, 2.86, 35.22], [-9.01, 14.61, 34.42], [-7.68, 15.68, 34.26], [2.93, 5.13, 34.0], [-11.8, 12.22, 32.56], [-0.52, 1.26, 32.35], [0.56, 2.6, 32.4], [-9.43, 14.31, 31.52], [2.51, 4.94, 31.06], [-1.76, 3.43, 48.51], [-2.2, 6.0, 48.09], [0.29, 5.47, 47.56], [1.67, 6.49, 47.37], [-4.24, 4.24, 47.01], [-2.41, 2.96, 45.65], [-3.54, 4.34, 45.36], [-2.52, 5.73, 45.27], [0.0, 5.1, 44.54], [-0.38, 7.93, 44.04], [-0.93, 4.35, 42.17], [-3.75, 4.74, 41.69], [1.01, 6.37, 41.02], [-0.36, 5.34, 40.88], [-1.71, 6.49, 40.54], [-0.46, 4.64, 39.21], [-2.4, 6.38, 38.87], [-3.41, 4.99, 38.73], [1.3, 6.67, 38.05], [-1.44, 6.99, 37.57], [-1.79, 3.17, 35.74], [-2.19, 5.98, 35.27], [0.26, 5.39, 34.6], [1.67, 6.36, 34.45], [-4.17, 4.23, 34.28], [-2.33, 3.0, 32.83], [-3.58, 4.31, 32.56], [-2.57, 5.7, 32.45], [-0.18, 5.04, 31.75], [-0.54, 7.72, 31.47]], "largest_force_eV_per_A": 0.077}, "notes_on_the_results": {"warnings": ["InGaAs₂'s bare levels, and so the dipole, are those of its partly filled plane, and may be far from a real surface's. So may the line-up, where the crystals hardly bond.", "Alone, the slab of InGaAs₂ has rearranged, moving an atom of Ga by 1.2 Å, much as in the joined cell. Its bare levels are that slab's, and the work is measured against it."]}, "run_times": ["structure search with the learned potential PET-MAD and D3 (216 atoms): 481 s on 16 vCPUs (AMD EPYC).", "r²SCAN+rVV10 potentials and edges of a bulk crystal in our DFT code, 2 runs (4 to 20 atoms): 6 to 19 s each on 16 vCPUs (AMD EPYC).", "HSE06 band edges of a bulk crystal in our DFT code (4 atoms): 7 s on 16 vCPUs (AMD EPYC).", "HSE06 band edges of a bulk crystal in our DFT code (20 atoms): 12 s on 60 vCPUs (AMD EPYC).", "r²SCAN+rVV10 relaxation of a slab in our DFT code, 5 runs (96 to 216 atoms): 226 to 3,379 s each on 16 vCPUs (AMD EPYC, Intel Xeon).", "r²SCAN+rVV10 single point of a slab in our DFT code, 5 runs (96 to 216 atoms): 98 to 978 s each on 16 vCPUs (AMD EPYC, Intel Xeon)."]}